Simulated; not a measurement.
{"series": "Selective deposition: each precursor on a layer of OctPO₃H₂ [octylphosphonic acid] on amorphous SiO₂ with 4.1 OH per nm²", "what_changes": "the precursor", "about": "These values are gathered from the members' own records, and the series may have further members that aren't given here. A pair of members is compared in the methods that have both. The methods disagree on it if two put it in opposite orders, each by more than any stated margin, and it's otherwise too close to tell if one is within that margin. Signs are counted likewise. A percentage is null where the mean size is within the margin. Agreement between methods doesn't show that they're right.", "quantities": [{"quantity": "the whole precursor's adsorption energy on the full layer, in eV", "methods_and_checks": ["Plane-wave PAW DFT on slabs in the DFT code. Learned potentials proposed the structures, r²SCAN+rVV10 converged them, and any other method is a single point on those. Energies have no zero-point terms. Each member has the fastest of its searched reactions, by transition-state theory at 250 °C and 10 Pa, so the sort can change along the series. A product can fall back until its by-product leaves, or until a further step uses it up, which is assumed to take a second. An H atom that splits off an arriving molecule on a metal is assumed not to return. The layer is one packing in a small periodic cell, on an ideal slab, and a missing molecule repeats in every cell. A real layer has a range of gaps, and boundaries and dirt, and can spread aside to make room. A co-reactant can also change it, as by hydrolysing a silane's remaining ligands. So these numbers don't say whether a real film grows. No barrier in a layer has been checked against a measurement. Forty cases on layers were searched again, from another seed and with twice the effort. In r²SCAN+rVV10, 76 bound states moved by 0.06 eV on average (5% of the binding), and three were lower by 0.2 to 0.9 eV. 126 reactions' tops moved by 0.15 eV (13% of their mean distance from the gas's level): 12 were lower by 0.2 to 1.3 eV, and 14 higher by 0.2 to 1.0. So the fastest rate at 250 °C moved over a hundredfold on 17 of 75 faces. Both searches share their potentials and their rules for sites, and can miss the same path. These are calculated steps on ideal slabs, and no forecast of whether or where a film grows, even where the methods agree. A rule that we built on such steps called 22 of 50 published cases of selective deposition rightly (44%), where always saying “no selectivity” gets 25."], "members": [{"member": "Hf(NMe₂)₄ [tetrakis(dimethylamido)hafnium]", "r²SCAN+rVV10": -0.8, "rev-vdW-DF2": -0.67, "optB88-vdW": -1.1, "HSE06-D3(BJ)": -0.73, "ωB97M-V": -0.96}, {"member": "HfCp(NMe₂)₃ [(cyclopentadienyl)tris(dimethylamido)hafnium]", "r²SCAN+rVV10": -0.69, "rev-vdW-DF2": -0.63, "optB88-vdW": -0.97, "HSE06-D3(BJ)": -0.68, "ωB97M-V": -0.79}, {"member": "Mo(CO)₆ [hexacarbonylmolybdenum]", "r²SCAN+rVV10": -0.51, "rev-vdW-DF2": -0.42, "optB88-vdW": -0.69, "HSE06-D3(BJ)": -0.52, "ωB97M-V": -0.56}, {"member": "MoCl₅ [molybdenum pentachloride]", "r²SCAN+rVV10": -0.56, "rev-vdW-DF2": -0.5, "optB88-vdW": -0.74, "HSE06-D3(BJ)": -0.64}, {"member": "MoO₂Cl₂ [dichlorodioxomolybdenum]", "r²SCAN+rVV10": -0.52, "rev-vdW-DF2": -0.44, "optB88-vdW": -0.63, "HSE06-D3(BJ)": -0.58, "ωB97M-V": -0.56}, {"member": "RuO₄ [ruthenium tetroxide]", "r²SCAN+rVV10": -0.6, "rev-vdW-DF2": -0.51, "optB88-vdW": -0.66, "HSE06-D3(BJ)": -0.62}]}, {"quantity": "the energy of the fastest reaction's top on the full layer, from the reactants, in eV", "methods_and_checks": ["Plane-wave PAW DFT on slabs in the DFT code. Learned potentials proposed the structures, r²SCAN+rVV10 converged them, and any other method is a single point on those. Energies have no zero-point terms. Each member has the fastest of its searched reactions, by transition-state theory at 250 °C and 10 Pa, so the sort can change along the series. A product can fall back until its by-product leaves, or until a further step uses it up, which is assumed to take a second. An H atom that splits off an arriving molecule on a metal is assumed not to return. The layer is one packing in a small periodic cell, on an ideal slab, and a missing molecule repeats in every cell. A real layer has a range of gaps, and boundaries and dirt, and can spread aside to make room. A co-reactant can also change it, as by hydrolysing a silane's remaining ligands. So these numbers don't say whether a real film grows. No barrier in a layer has been checked against a measurement. Forty cases on layers were searched again, from another seed and with twice the effort. In r²SCAN+rVV10, 76 bound states moved by 0.06 eV on average (5% of the binding), and three were lower by 0.2 to 0.9 eV. 126 reactions' tops moved by 0.15 eV (13% of their mean distance from the gas's level): 12 were lower by 0.2 to 1.3 eV, and 14 higher by 0.2 to 1.0. So the fastest rate at 250 °C moved over a hundredfold on 17 of 75 faces. Both searches share their potentials and their rules for sites, and can miss the same path. These are calculated steps on ideal slabs, and no forecast of whether or where a film grows, even where the methods agree. A rule that we built on such steps called 22 of 50 published cases of selective deposition rightly (44%), where always saying “no selectivity” gets 25."], "members": [{"member": "Hf(NMe₂)₄ [tetrakis(dimethylamido)hafnium]", "note": "[C₈H₁₇O₃P]H* + Hf(NMe₂)₄ → [C₈H₁₇O₃P]Hf(NMe₂)₃* + HNMe₂, where the inhibitor's group is in square brackets. Its product has no bond to the surface, and may desorb. Somewhere on its path other bonds changed too, or an inhibitor was pushed up.", "r²SCAN+rVV10": 1.02, "rev-vdW-DF2": 1.47, "optB88-vdW": 0.76, "HSE06-D3(BJ)": 1.4, "ωB97M-V": 0.54}, {"member": "HfCp(NMe₂)₃ [(cyclopentadienyl)tris(dimethylamido)hafnium]", "note": "[C₈H₁₇O₃P]H* + HfCp(NMe₂)₃ → [C₈H₁₇O₃P]Hf(C₅H₅)(NMe₂)₂* + HNMe₂, where the inhibitor's group is in square brackets. Its top is a constrained structure, and no saddle.", "rev-vdW-DF2": 4.4, "optB88-vdW": 3.73, "HSE06-D3(BJ)": 4.25, "ωB97M-V": 3.09}, {"member": "Mo(CO)₆ [hexacarbonylmolybdenum]", "note": "[C₈H₁₈O₃P]* + Mo(CO)₆ → [C₈H₁₈O₃P]Mo(CO)₅* + CO, where the inhibitor's group is in square brackets. Somewhere on its path other bonds changed too, or an inhibitor was pushed up.", "r²SCAN+rVV10": 2.7, "rev-vdW-DF2": 3.02, "optB88-vdW": 2.61, "HSE06-D3(BJ)": 2.88, "ωB97M-V": 2.54}, {"member": "MoCl₅ [molybdenum pentachloride]", "note": "[C₈H₁₇O₃P]H* + MoCl₅ → [C₈H₁₇O₃P]MoCl₄* + HCl, where the inhibitor's group is in square brackets. It rises to its products."}, {"member": "MoO₂Cl₂ [dichlorodioxomolybdenum]", "note": "[C₈H₁₇O₃P]H* + MoO₂Cl₂ → [C₈H₁₇O₃P]MoO₂Cl* + HCl, where the inhibitor's group is in square brackets. Somewhere on its path other bonds changed too, or an inhibitor was pushed up.", "r²SCAN+rVV10": 0.29, "rev-vdW-DF2": 0.58, "optB88-vdW": 0.32, "HSE06-D3(BJ)": 0.34, "ωB97M-V": 0.26}, {"member": "RuO₄ [ruthenium tetroxide]", "note": "The layer leaves no site for addition of the face's O–H to its oxo ligand. The products of an attack at the inhibitor's own O–H didn't keep their bonds as DFT relaxed them."}]}, {"quantity": "the whole precursor's adsorption energy on the layer with one molecule missing, in eV", "methods_and_checks": ["Plane-wave PAW DFT on slabs in the DFT code. Learned potentials proposed the structures, r²SCAN+rVV10 converged them, and any other method is a single point on those. Energies have no zero-point terms. Each member has the fastest of its searched reactions, by transition-state theory at 250 °C and 10 Pa, so the sort can change along the series. A product can fall back until its by-product leaves, or until a further step uses it up, which is assumed to take a second. An H atom that splits off an arriving molecule on a metal is assumed not to return. The layer is one packing in a small periodic cell, on an ideal slab, and a missing molecule repeats in every cell. A real layer has a range of gaps, and boundaries and dirt, and can spread aside to make room. A co-reactant can also change it, as by hydrolysing a silane's remaining ligands. So these numbers don't say whether a real film grows. No barrier in a layer has been checked against a measurement. Forty cases on layers were searched again, from another seed and with twice the effort. In r²SCAN+rVV10, 76 bound states moved by 0.06 eV on average (5% of the binding), and three were lower by 0.2 to 0.9 eV. 126 reactions' tops moved by 0.15 eV (13% of their mean distance from the gas's level): 12 were lower by 0.2 to 1.3 eV, and 14 higher by 0.2 to 1.0. So the fastest rate at 250 °C moved over a hundredfold on 17 of 75 faces. Both searches share their potentials and their rules for sites, and can miss the same path. These are calculated steps on ideal slabs, and no forecast of whether or where a film grows, even where the methods agree. A rule that we built on such steps called 22 of 50 published cases of selective deposition rightly (44%), where always saying “no selectivity” gets 25."], "members": [{"member": "Hf(NMe₂)₄ [tetrakis(dimethylamido)hafnium]", "r²SCAN+rVV10": -0.85, "rev-vdW-DF2": -0.72, "optB88-vdW": -1.11, "HSE06-D3(BJ)": -0.82, "ωB97M-V": -0.97}, {"member": "HfCp(NMe₂)₃ [(cyclopentadienyl)tris(dimethylamido)hafnium]", "r²SCAN+rVV10": -0.87, "rev-vdW-DF2": -0.78, "optB88-vdW": -1.18, "HSE06-D3(BJ)": -0.8, "ωB97M-V": -1.01}, {"member": "Mo(CO)₆ [hexacarbonylmolybdenum]", "r²SCAN+rVV10": -0.48, "rev-vdW-DF2": -0.43, "optB88-vdW": -0.7, "HSE06-D3(BJ)": -0.51, "ωB97M-V": -0.54}, {"member": "MoCl₅ [molybdenum pentachloride]", "r²SCAN+rVV10": -0.77, "rev-vdW-DF2": -0.76, "optB88-vdW": -0.92, "HSE06-D3(BJ)": -0.87}, {"member": "MoO₂Cl₂ [dichlorodioxomolybdenum]", "r²SCAN+rVV10": -0.42, "rev-vdW-DF2": -0.33, "optB88-vdW": -0.52, "HSE06-D3(BJ)": -0.47, "ωB97M-V": -0.44}, {"member": "RuO₄ [ruthenium tetroxide]", "r²SCAN+rVV10": -0.61, "rev-vdW-DF2": -0.48, "optB88-vdW": -0.59, "HSE06-D3(BJ)": -0.58}]}, {"quantity": "the energy of the fastest reaction's top on the layer with one molecule missing, from the reactants, in eV", "methods_and_checks": ["Plane-wave PAW DFT on slabs in the DFT code. Learned potentials proposed the structures, r²SCAN+rVV10 converged them, and any other method is a single point on those. Energies have no zero-point terms. Each member has the fastest of its searched reactions, by transition-state theory at 250 °C and 10 Pa, so the sort can change along the series. A product can fall back until its by-product leaves, or until a further step uses it up, which is assumed to take a second. An H atom that splits off an arriving molecule on a metal is assumed not to return. The layer is one packing in a small periodic cell, on an ideal slab, and a missing molecule repeats in every cell. A real layer has a range of gaps, and boundaries and dirt, and can spread aside to make room. A co-reactant can also change it, as by hydrolysing a silane's remaining ligands. So these numbers don't say whether a real film grows. No barrier in a layer has been checked against a measurement. Forty cases on layers were searched again, from another seed and with twice the effort. In r²SCAN+rVV10, 76 bound states moved by 0.06 eV on average (5% of the binding), and three were lower by 0.2 to 0.9 eV. 126 reactions' tops moved by 0.15 eV (13% of their mean distance from the gas's level): 12 were lower by 0.2 to 1.3 eV, and 14 higher by 0.2 to 1.0. So the fastest rate at 250 °C moved over a hundredfold on 17 of 75 faces. Both searches share their potentials and their rules for sites, and can miss the same path. These are calculated steps on ideal slabs, and no forecast of whether or where a film grows, even where the methods agree. A rule that we built on such steps called 22 of 50 published cases of selective deposition rightly (44%), where always saying “no selectivity” gets 25."], "members": [{"member": "Hf(NMe₂)₄ [tetrakis(dimethylamido)hafnium]", "note": "[C₈H₁₇O₃P]H* + Hf(NMe₂)₄ → [C₈H₁₇O₃P]Hf(NMe₂)₃* + HNMe₂, where the inhibitor's group is in square brackets. Somewhere on its path other bonds changed too, or an inhibitor was pushed up.", "r²SCAN+rVV10": -0.49, "rev-vdW-DF2": -0.28, "optB88-vdW": -0.75, "HSE06-D3(BJ)": -0.36, "ωB97M-V": -0.66}, {"member": "HfCp(NMe₂)₃ [(cyclopentadienyl)tris(dimethylamido)hafnium]", "note": "[C₈H₁₇O₃P]H* + HfCp(NMe₂)₃ → [C₈H₁₇O₃P]Hf(C₅H₅)(NMe₂)₂* + HNMe₂, where the inhibitor's group is in square brackets. Its top is a constrained structure, and no saddle. Somewhere on its path other bonds changed too, or an inhibitor was pushed up.", "r²SCAN+rVV10": 0.09, "rev-vdW-DF2": 0.21, "optB88-vdW": -0.08, "HSE06-D3(BJ)": 0.32, "ωB97M-V": 0.18}, {"member": "Mo(CO)₆ [hexacarbonylmolybdenum]", "note": "[C₈H₁₈O₃P]* + Mo(CO)₆ → [C₈H₁₈O₃P]Mo(CO)₅* + CO, where the inhibitor's group is in square brackets. Somewhere on its path other bonds changed too, or an inhibitor was pushed up.", "r²SCAN+rVV10": 1.38, "rev-vdW-DF2": 1.59, "optB88-vdW": 1.31, "HSE06-D3(BJ)": 1.56, "ωB97M-V": 1.43}, {"member": "MoCl₅ [molybdenum pentachloride]", "note": "O–H* + MoCl₅ → O–MoCl₄* + HCl. Somewhere on its path other bonds changed too, or an inhibitor was pushed up.", "r²SCAN+rVV10": 0.35, "rev-vdW-DF2": 0.61, "optB88-vdW": 0.32, "HSE06-D3(BJ)": 0.47}, {"member": "MoO₂Cl₂ [dichlorodioxomolybdenum]", "note": "O–H* + MoO₂Cl₂ → O–MoO₂Cl* + HCl. Its top is a constrained structure, and no saddle. Somewhere on its path other bonds changed too, or an inhibitor was pushed up.", "r²SCAN+rVV10": -0.25, "rev-vdW-DF2": -0.13, "optB88-vdW": -0.26, "HSE06-D3(BJ)": -0.26, "ωB97M-V": -0.19}, {"member": "RuO₄ [ruthenium tetroxide]", "note": "[C₈H₁₇O₃P]H* + RuO₄ → [C₈H₁₇O₃P]ORuO₂(OH)*, where the inhibitor's group is in square brackets.", "r²SCAN+rVV10": 0.73, "rev-vdW-DF2": 0.78, "optB88-vdW": 0.68, "HSE06-D3(BJ)": 0.71}]}]}